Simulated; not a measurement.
{"material": "amorphous Al₅₆Si₃₁Mg₁₃ oxide", "family": "silicate, aluminate and oxynitride glasses", "design": {"Al": 56, "Mg": 13, "Sr": 0, "La": 0, "Y": 0, "Sc": 0, "Ta": 0, "Ti": 0, "nitrogen": 0}, "nominal_atomic_percent": {"Al": 21.62, "Si": 11.97, "Mg": 5.02, "O": 61.39}, "method": "One small cell of this glass, which a learned potential quenched from the melt. r²SCAN in the DFT code relaxed the atoms without spin, in a cell whose volume the potential had set, and HSE06 was run on the result. A gap lies between a cell's highest filled and lowest empty levels at Γ, so tail and defect states count. The formation energy is from the elements' crystals and O₂ and N₂ molecules, with no correction. The quench is many orders of magnitude faster than any real melt's, and the glass has no hydrogen or pores, so a deposited film may be denser or lighter. This composition may crystallise or unmix when it is really melted.", "check_against_measurements": "None of these values has been checked against measurements.", "atoms_in_the_cell": {"Al": 18, "Mg": 4, "O": 51, "Si": 10}, "shows_crystalline_order": false, "formation_energy_ev_per_atom": -3.034, "r2scan_gap_ev": 4.253, "hse06_gap_ev": 5.358, "relaxation": {"converged": true, "steps": 6, "energy_change_ev": -0.076, "largest_force_left_ev_per_angstrom": 0.043}, "structure_from_the_learned_potential": {"cubic_cell_side_angstrom": 10.167, "positions_angstrom": {"Al": [[6.591, 0.628, 7.48], [4.85, 8.602, 1.02], [5.62, 1.691, 10.078], [3.907, 3.141, 3.702], [6.377, 6.571, 9.142], [0.396, 2.08, 0.654], [8.824, 8.866, 9.156], [4.267, 6.987, 6.432], [7.136, 9.717, 1.686], [0.072, 9.111, 1.442], [7.045, 4.324, 3.957], [3.728, 6.503, 9.393], [0.681, 0.611, 4.919], [6.268, 1.297, 4.354], [6.387, 7.25, 3.763], [9.794, 5.508, 5.704], [9.777, 3.568, 3.587], [8.45, 1.785, 8.961]], "Mg": [[1.321, 7.441, 7.127], [2.849, 0.9, 0.866], [9.799, 2.729, 6.391], [5.013, 4.986, 1.478]], "O": [[3.179, 8.337, 7.045], [3.987, 2.066, 9.807], [8.153, 3.546, 2.746], [3.808, 8.479, 9.629], [0.621, 3.31, 2.04], [2.931, 3.573, 7.777], [8.919, 3.289, 8.089], [0.046, 1.233, 9.145], [6.652, 1.955, 8.735], [6.152, 2.889, 1.146], [1.951, 6.548, 8.957], [3.816, 4.737, 9.948], [2.217, 0.045, 4.313], [8.119, 0.124, 8.261], [6.214, 5.577, 3.093], [8.583, 4.416, 4.927], [6.956, 1.211, 5.903], [3.146, 3.382, 5.211], [5.038, 10.082, 7.833], [3.575, 9.436, 2.019], [5.741, 3.039, 4.034], [6.19, 8.387, 2.34], [2.912, 5.851, 6.303], [0.73, 4.981, 3.707], [9.598, 9.602, 4.904], [10.1, 2.144, 4.501], [0.11, 7.833, 0.163], [3.241, 4.4, 2.597], [0.231, 7.143, 5.401], [7.48, 7.832, 9.093], [4.95, 6.542, 8.037], [3.465, 1.731, 2.706], [0.852, 4.3, 6.303], [8.06, 7.47, 4.233], [7.289, 1.068, 2.716], [5.175, 6.772, 0.452], [4.924, 0.231, 4.181], [0.066, 8.184, 2.873], [1.531, 5.828, 1.268], [8.617, 9.552, 0.789], [2.424, 0.198, 8.587], [9.095, 5.83, 7.291], [0.221, 8.962, 8.058], [5.801, 0.035, 0.587], [5.281, 7.256, 5.101], [0.948, 0.485, 1.296], [0.776, 1.071, 6.666], [9.848, 5.228, 9.701], [1.749, 2.938, 10.098], [7.244, 5.064, 9.156], [8.673, 2.19, 0.606]], "Si": [[3.679, 9.352, 8.225], [1.611, 4.646, 2.37], [8.729, 4.884, 8.536], [9.545, 8.112, 4.333], [2.497, 4.277, 6.365], [3.094, 3.383, 9.37], [0.773, 6.357, 10.097], [7.555, 2.434, 1.77], [0.86, 0.299, 8.08], [3.521, 0.208, 3.401]]}}, "structure_relaxed_by_dft": {"cubic_cell_side_angstrom": 10.167, "positions_angstrom": {"Al": [[6.605, 0.637, 7.456], [4.848, 8.615, 1.012], [5.643, 1.676, 10.04], [3.879, 3.14, 3.72], [6.384, 6.564, 9.148], [0.4, 2.06, 0.667], [8.826, 8.863, 9.144], [4.279, 6.99, 6.424], [7.148, 9.701, 1.677], [0.089, 9.091, 1.454], [7.034, 4.316, 3.942], [3.734, 6.495, 9.376], [0.677, 0.614, 4.915], [6.249, 1.288, 4.362], [6.402, 7.252, 3.764], [9.733, 5.54, 5.727], [9.776, 3.582, 3.595], [8.459, 1.777, 8.954]], "Mg": [[1.373, 7.455, 7.105], [2.84, 0.952, 0.881], [9.821, 2.739, 6.391], [5.005, 4.992, 1.479]], "O": [[3.203, 8.352, 7.032], [4.013, 2.057, 9.771], [8.145, 3.534, 2.739], [3.824, 8.501, 9.616], [0.608, 3.297, 2.047], [2.866, 3.591, 7.785], [8.922, 3.288, 8.09], [0.062, 1.25, 9.145], [6.668, 1.976, 8.702], [6.148, 2.866, 1.13], [1.96, 6.538, 8.958], [3.826, 4.721, 9.943], [2.204, 0.031, 4.3], [8.13, 0.129, 8.256], [6.211, 5.576, 3.08], [8.567, 4.432, 4.907], [6.987, 1.22, 5.885], [3.105, 3.4, 5.218], [5.057, 10.092, 7.833], [3.579, 9.449, 2.017], [5.722, 3.033, 4.04], [6.186, 8.389, 2.34], [2.902, 5.87, 6.32], [0.724, 4.988, 3.7], [9.585, 9.607, 4.935], [10.097, 2.155, 4.504], [0.134, 7.823, 0.171], [3.235, 4.389, 2.595], [0.229, 7.146, 5.428], [7.49, 7.819, 9.105], [4.959, 6.541, 8.037], [3.456, 1.728, 2.724], [0.814, 4.342, 6.303], [8.076, 7.47, 4.234], [7.285, 1.048, 2.724], [5.143, 6.771, 0.461], [4.918, 0.211, 4.203], [0.096, 8.189, 2.899], [1.538, 5.808, 1.257], [8.635, 9.532, 0.796], [2.433, 0.212, 8.564], [8.98, 5.825, 7.281], [0.234, 8.974, 8.058], [5.822, 0.031, 0.577], [5.303, 7.245, 5.1], [0.957, 0.479, 1.316], [0.782, 1.086, 6.663], [9.848, 5.249, 9.67], [1.801, 2.875, 10.145], [7.233, 5.047, 9.199], [8.668, 2.155, 0.612]], "Si": [[3.69, 9.37, 8.211], [1.601, 4.639, 2.374], [8.699, 4.876, 8.543], [9.56, 8.118, 4.352], [2.454, 4.307, 6.369], [3.104, 3.37, 9.361], [0.78, 6.354, 10.094], [7.548, 2.411, 1.773], [0.87, 0.311, 8.074], [3.521, 0.205, 3.407]]}}, "run_times": ["a learned potential's quench at 7 K/ps in LAMMPS, 4 melts to a run, 4 runs (396 to 399 atoms): 2,745 to 4,376 s each on 4 vCPUs (AMD EPYC, Intel Xeon).", "a learned potential's quench of 6 small cells in LAMMPS (83 atoms): 190 s on 4 vCPUs (AMD EPYC).", "r²SCAN relaxation, 6 runs (83 atoms): 16 to 36 s each on 16 vCPUs (AMD EPYC).", "r²SCAN single point, 6 runs (83 atoms): 5 to 14 s each on 16 vCPUs (AMD EPYC, Intel Xeon).", "HSE06 single point, 6 runs (83 atoms): 13 to 27 s each on 16 vCPUs (AMD EPYC, Intel Xeon)."]}